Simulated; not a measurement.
{"series": "Diffusion of the O interstitial, at charge -2, along grain boundaries of MgO (rock salt)", "what_changes": "the boundary", "about": "These values are gathered from the members' own records, and the series may have further members that aren't given here. A pair of members is compared in the methods that have both. The methods disagree on it if two put it in opposite orders, each by more than any stated margin, and it's otherwise too close to tell if one is within that margin. Signs are counted likewise. A percentage is null where the mean size is within the margin. Agreement between methods doesn't show that they're right.", "quantities": [{"quantity": "migration barrier in the easiest direction, in eV", "methods_and_checks": ["r²SCAN forms and saddles in the DFT code, from a learned potential's search, with the other methods as single points on those structures, scaled to their own lattices. They're at 0 K, with one defect in a small periodic cell. Each migration barrier counts from the lowest state in its own cell, so a boundary that binds the mover can have a higher one than the crystal and still carry more. A migration barrier leaves out the cost of forming the defect. A charged cell has no correction for its images. No antisites were sought. DD-PBE0 is a dielectric-dependent hybrid, whose share of exact exchange, 0.333, is one over r²SCAN's electronic permittivity of the host. This sort missed its lab check, of migration barriers in oxides. The mean error of r²SCAN was 2.69 eV for 6 measured activation energies, none in HfO₂ (75% of their size, with all of ours too low). Differences between movers in one oxide were off by 2.33 eV, or 166% of their measured size. A measured one can include the cost of forming the defect, which a migration barrier doesn't."], "members": [{"member": "Σ5 (210)[001] symmetric tilt boundary", "r²SCAN": 0.14, "HSE06": 0.16, "DD-PBE0": 0.16, "PBEsol": 0.1}, {"member": "Σ13 (510)[001] symmetric tilt boundary", "r²SCAN": 0.49, "HSE06": 0.5, "DD-PBE0": 0.51, "PBEsol": 0.44}, {"member": "Σ5 (310)[001] symmetric tilt boundary", "r²SCAN": 0.4, "HSE06": 0.42, "DD-PBE0": 0.42, "PBEsol": 0.35}, {"member": "Σ3 (112)[1-10] symmetric tilt boundary", "r²SCAN": 0.96, "HSE06": 0.96, "DD-PBE0": 0.99, "PBEsol": 0.89}], "agreement": {"margin": 0.05, "all methods": {"on_each_member's_sign": {"agree": 4, "disagree": 0}, "on_each_pair's_order": {"agree": 6, "disagree": 0}}, "HSE06 against r²SCAN": {"on_each_member's_sign": {"agree": 4, "disagree": 0}, "on_each_pair's_order": {"agree": 6, "disagree": 0}, "mean_difference": 0.0125, "mean_absolute_difference_as_percent_of_the_mean_size": 2.5, "mean_absolute_difference_in_changes_between_members_as_percent_of_their_mean_size": 2.7}, "DD-PBE0 against r²SCAN": {"on_each_member's_sign": {"agree": 4, "disagree": 0}, "on_each_pair's_order": {"agree": 6, "disagree": 0}, "mean_difference": 0.0225, "mean_absolute_difference_as_percent_of_the_mean_size": 4.5, "mean_absolute_difference_in_changes_between_members_as_percent_of_their_mean_size": 1.2}, "PBEsol against r²SCAN": {"on_each_member's_sign": {"agree": 4, "disagree": 0}, "on_each_pair's_order": {"agree": 6, "disagree": 0}, "mean_difference": -0.0525, "mean_absolute_difference_as_percent_of_the_mean_size": 10.6, "mean_absolute_difference_in_changes_between_members_as_percent_of_their_mean_size": 3.5}}}, {"quantity": "migration barrier in the easiest direction less the perfect crystal's, in eV", "methods_and_checks": ["r²SCAN forms and saddles in the DFT code, from a learned potential's search, with the other methods as single points on those structures, scaled to their own lattices. They're at 0 K, with one defect in a small periodic cell. Each migration barrier counts from the lowest state in its own cell, so a boundary that binds the mover can have a higher one than the crystal and still carry more. A migration barrier leaves out the cost of forming the defect. A charged cell has no correction for its images. No antisites were sought. DD-PBE0 is a dielectric-dependent hybrid, whose share of exact exchange, 0.333, is one over r²SCAN's electronic permittivity of the host. This sort missed its lab check, of migration barriers in oxides. The mean error of r²SCAN was 2.69 eV for 6 measured activation energies, none in HfO₂ (75% of their size, with all of ours too low). Differences between movers in one oxide were off by 2.33 eV, or 166% of their measured size. A measured one can include the cost of forming the defect, which a migration barrier doesn't."], "members": [{"member": "Σ5 (210)[001] symmetric tilt boundary", "r²SCAN": -0.2, "HSE06": -0.17, "DD-PBE0": -0.18, "PBEsol": -0.22}, {"member": "Σ13 (510)[001] symmetric tilt boundary", "r²SCAN": 0.15, "HSE06": 0.17, "DD-PBE0": 0.17, "PBEsol": 0.12}, {"member": "Σ5 (310)[001] symmetric tilt boundary", "r²SCAN": 0.06, "HSE06": 0.09, "DD-PBE0": 0.08, "PBEsol": 0.03}, {"member": "Σ3 (112)[1-10] symmetric tilt boundary", "r²SCAN": 0.63, "HSE06": 0.64, "DD-PBE0": 0.65, "PBEsol": 0.57}], "agreement": {"margin": 0.05, "all methods": {"on_each_member's_sign": {"agree": 3, "disagree": 0, "too_close_to_tell": 1}, "on_each_pair's_order": {"agree": 6, "disagree": 0}}, "HSE06 against r²SCAN": {"on_each_member's_sign": {"agree": 4, "disagree": 0}, "on_each_pair's_order": {"agree": 6, "disagree": 0}, "mean_difference": 0.0225, "mean_absolute_difference_as_percent_of_the_mean_size": 8.7, "mean_absolute_difference_in_changes_between_members_as_percent_of_their_mean_size": 2.7}, "DD-PBE0 against r²SCAN": {"on_each_member's_sign": {"agree": 4, "disagree": 0}, "on_each_pair's_order": {"agree": 6, "disagree": 0}, "mean_difference": 0.02, "mean_absolute_difference_as_percent_of_the_mean_size": 7.7, "mean_absolute_difference_in_changes_between_members_as_percent_of_their_mean_size": 0.0}, "PBEsol against r²SCAN": {"on_each_member's_sign": {"agree": 3, "disagree": 0, "too_close_to_tell": 1}, "on_each_pair's_order": {"agree": 6, "disagree": 0}, "mean_difference": -0.035, "mean_absolute_difference_as_percent_of_the_mean_size": 13.5, "mean_absolute_difference_in_changes_between_members_as_percent_of_their_mean_size": 4.7}}}]}